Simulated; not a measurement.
{"reaction": "SiH(CH3)3 + CH3 → SiH(CH2)(CH3)2 + CH4", "what": "Abstraction in the gas: CH3 takes H from C.", "about": "One reaction of two uncharged molecules in the gas. The first is a precursor for atomic layer or chemical vapour deposition, a fragment of one or the product of its earlier exchanges, and the other a co-reactant, etchant, by-product or radical that it may meet. Such reactions run where doses overlap, and are only analogues of those on a surface. The reaction was listed by rule, so the same pair may react faster in another way, and its molecules may never have been made. Each is taken as a monomer, though some, such as BH3 and many of Al's, dimerise. Formulas show which atoms are joined, and no multiple bonds.", "method": {"program": "PySCF 2.15.1, in Gaussian basis sets with density fitting. Elements beyond Kr have scalar-relativistic core potentials, and lighter ones no relativity.", "search": "The learned potential OrbMol-v2 searched each molecule's shapes, conformers and spins. It sought the path from random guesses with the bonds half made, and by drawing the free molecules together, and followed each saddle down on both sides. Isomers of one complex are taken to interconvert freely.", "structures": "The lowest few forms of each molecule and the lowest path's saddles were relaxed in ωB97X-D3(BJ), in def2-TZVP with def2-SVP on C and H. So were that path's intermediates, and the reactants' complex and the deepest one where the potential binds them by over 34 kJ/mol, in one whole spin. That functional also gave the harmonic vibrations (by finite differences), the dipoles, the Mayer bond orders and the Hirshfeld charges, whose free atoms are spherical, spin-restricted Hartree–Fock ones.", "energies": "Single points on those structures in def2-TZVPD, with no counterpoise correction. ωB97M-V is the main method, and each molecule has the spin that is lowest in it. Open shells are unrestricted, and so is a singlet saddle, pair's complex or molecule with a partly filled d shell, where ωB97X-D3(BJ) finds that lower. Those states were tested for stability only in that functional, from which the others start. The d⁰ molecules of Cr, Ru and Os were tested too, unless a doubt says otherwise, but are taken as open shells only where all four functionals prefer that by 8 kJ/mol or more, since exact exchange favours it. Other singlet molecules are restricted and untested. r²SCAN has no exact exchange, and usually puts barriers too low. Spin–orbit coupling is left out, but for the levels of free O, OH and halogen atoms, which are from separate first-order PBE0 runs in our DFT code.", "CCSD(T)": "On restricted Hartree–Fock orbitals with a frozen core, in def2-TZVPP, plus MP2's change on going to def2-QZVPP. It isn't extrapolated to a complete basis. Transition metals' outer s and p shells, and the d shells of Ga to Br and In to I, are correlated in these valence bases with no counterpoise correction, which overbinds their saddles and complexes (by up to 26 kJ/mol, or 39%, in a few tests in MP2).", "thermal_terms": "Ideal gases at 1 bar, of rigid rotors with unscaled harmonic vibrations, each in one conformer. The entropy of modes under about 100 cm⁻¹ is damped by Grimme's formula. All the methods share these terms.", "rates": "Transition-state theory from the free reactants over each saddle, with Eckart's tunnelling. That is in series with their meeting, as hard spheres 5 Å across, and with the products' parting, by detailed balance with such a meeting (or for a single product, with its falling apart at kT/h). They're forward rates, in the limit of high pressure, with any complex in a steady state. An error of 10 kJ/mol changes one eightfold at 300 °C. The shared entropies' error can be tenfold too, and isn't in the spread."}, "known_errors": ["Against measurements on small molecules, ωB97M-V missed three of our five marks. Its reaction enthalpies are off by 7 kJ/mol on average (8%) in 27 cases with no transition metal, which passed, and by 20 (24%) in 14 with one, which missed. Its 16 rates of abstraction are off threefold on average, which passed. Its 12 other rates are off twentyfold, and their changes between like cases by 106%, which missed. The worst are its only two of transition metals: Ti(NMe2)4 with NH3 is ten million times too slow, for no known reason, and Fe(CO)4 with H2, which changes spin, 20,000 times too fast. Its 20 activation energies are off by 7 kJ/mol (42%), which missed. In that order CCSD(T), which lacks that Ti case, is off by 6%, 16%, elevenfold, eightfold and 21%. Four more cases have no calculated rate. Nearly all the rates are of silanes and germanes, and none is of Mo, W, Ru, Rh or Ir, nor of an exchange between centres, a silylation, an addition to an oxo or a transfer of O.", "In 47 random cases with a rate, most of them small, a separate search from other random starts gave one over ten times higher in 1 (2%), by 300,000 times, and over ten times lower in 2.", "DFT refines only the potential's lowest saddle for a stage, unless that fails. "], "molecules": {"SiH(CH3)3": {"spin": "singlet", "reacting_bonds": ["C–H 1.10 Å, order 0.93"], "charges_e": ["C -0.24"], "dipole_D": 0.64, "symmetry_number": 3}, "CH3": {"spin": "doublet", "dipole_D": 0.0, "symmetry_number": 6}, "SiH(CH2)(CH3)2": {"spin": "doublet", "dipole_D": 0.62, "symmetry_number": 1}, "CH4": {"spin": "singlet", "reacting_bonds": ["C–H 1.10 Å, order 1.00"], "dipole_D": 0.0, "symmetry_number": 12}}, "reaction_enthalpy_at_298_K_kJ_mol": {"ωB97M-V": -14.6, "PW6B95-D3(BJ)": -17.7, "PBE0-D3(BJ)": -15.2, "r²SCAN-D4": -14.9, "CCSD(T)": -14.0, "range": "3.7 kJ/mol, 24% of their mean size", "signs": "agree"}, "of_which_zero_point_kJ_mol": 3.4, "reaction_entropy_at_298_K_J_mol_K": 9.2, "ωB97M-V_reaction_free_energy_at_1_bar_kJ_mol": {"100 °C": -17.8, "200 °C": -18.3, "300 °C": -18.6, "400 °C": -18.8}, "paths": [{"whole_spin": "doublet", "tries": 184, "path": "The lowest found. A lower one may exist.", "stages": [{"saddle_between": "the reactants' complex and the products' complex, by descents on the potential, whose saddle is like this one", "imaginary_mode_cm-1": "1802i", "enthalpy_over_the_free_reactants_at_298_K_kJ_mol": {"ωB97M-V": 51.2, "PW6B95-D3(BJ)": 41.0, "PBE0-D3(BJ)": 36.1, "r²SCAN-D4": 36.9, "CCSD(T)": 52.8, "range": "16.7 kJ/mol, 38% of their mean size", "signs": "agree"}, "of_which_zero_point_kJ_mol": -2.6, "entropy_at_298_K_J_mol_K": -119.0, "parting": ["C–H 1.32 Å, order 0.52"], "forming": ["C–H 1.38 Å, order 0.51"], "charge_on_the_first_reactants_atoms_e": 0.01, "spin_on_them": 0.49, "structure_Å": "C 0.00 0.00 0.00; H 1.04 -0.01 0.36; H -0.26 -1.03 -0.30; H -0.04 0.64 -0.90; Si -1.17 0.64 1.31; H -1.06 -0.24 2.52; C -2.91 0.62 0.65; H -3.28 -0.35 0.29; H -2.87 1.36 -0.44; H -3.67 1.12 1.28; C -0.70 2.39 1.81; H -0.76 3.06 0.94; H -1.38 2.77 2.59; H 0.32 2.43 2.20; C -2.86 2.11 -1.59; H -2.50 1.42 -2.37; H -2.16 2.93 -1.39; H -3.89 2.43 -1.74"}]}], "rates": {"°C": [100, 200, 300, 400], "log10_rate_constant_cm3_per_molecule_and_s": {"ωB97M-V": [-18.8, -17.7, -16.8, -16.2], "PW6B95-D3(BJ)": [-17.4, -16.6, -15.9, -15.4], "PBE0-D3(BJ)": [-16.8, -16.0, -15.4, -15.0], "r²SCAN-D4": [-16.9, -16.1, -15.5, -15.1], "CCSD(T)": [-19.0, -17.8, -17.0, -16.3], "range": [2.2, 1.8, 1.6, 1.3]}, "ωB97M-V_log10_chance_per_collision": [-9.6, -8.5, -7.7, -7.1], "ωB97M-V_limited_at_300_°C_by": "a saddle", "ωB97M-V_tunnelling_factor_at_the_highest_saddle": [13.0, 4.3, 2.6, 2.0]}, "run_times": ["search over shapes, conformers and spins, with the learned potential OrbMol-v2, 4 runs (4 to 14 atoms): 9 to 17 s each on 4 vCPUs (AMD EPYC, Intel Xeon).", "ωB97X-D3(BJ) relaxations and vibrations, and single points in four functionals, in PySCF, 4 runs (4 to 14 atoms): 15 to 467 s each on 4 vCPUs (AMD EPYC).", "search for a reaction's path, with the learned potential OrbMol-v2, 2 runs (18 atoms): 319 to 368 s each on 16 vCPUs (AMD EPYC).", "ωB97X-D3(BJ) saddle search and vibrations, and single points in four functionals, in PySCF (18 atoms): 790 s on 8 vCPUs (Intel Xeon).", "CCSD(T) in a triple-zeta basis, and MP2 in that and a quadruple-zeta one, in PySCF, 2 runs (13 to 18 atoms): 1,046 to 4,754 s each on 16 vCPUs (AMD EPYC).", "CCSD(T) in a triple-zeta basis, and MP2 in that and a quadruple-zeta one, in PySCF (14 atoms): 525 s on 8 vCPUs (Intel Xeon).", "CCSD(T) in a triple-zeta basis, and MP2 in that and a quadruple-zeta one, in PySCF, 2 runs (4 to 5 atoms): 7 to 11 s each on 4 vCPUs (AMD EPYC)."]}